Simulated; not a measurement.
{"material": "Pnma PdGe(011) on R-3 CrGeTe₃(0001)", "family": "metals on semiconductors and insulators", "design": {"substrate": "CrGeTe3", "film": "PdGe", "fit": 1}, "method": "One abrupt interface between two stoichiometric slabs in vacuum, at 0 K, with the film strained to the substrate. Indices are on the axes of each space group's standard setting. Each crystal was relaxed beforehand in r²SCAN+rVV10 in VASP. The learned potential PET-MAD ranked its faces and endings, and with D3 chose the arrangement, and but for magnetic metals and some other magnets set the film's thinning and inner displacements and each slab's far face, which DFT holds as they are. r²SCAN+rVV10 in our DFT code (PAW, 480 eV, dipole correction) relaxed up to 6 Å on each side of the interface, and the same atoms of each slab alone, for up to three pairs of endings. The values are those of the pair with the highest work of separation less the cost of its two cuts, which is the potential's less what the bare slabs gain in DFT. Band edges are those of the unstrained bulk crystals in HSE06, plus any spin–orbit shift, lined up by the atoms' potentials in each slab's middle, and followed to the interface along any field there. The spin–orbit shifts of CrGeTe₃ are HSE06's own, on that build. They're how far the whole zone's edges move, against the mean potential, when the coupling is turned on.", "check_against_measurements": {"summary": "The barriers were compared with published measurements on 249 pairs, whatever face was measured and with a pair's two barriers related by its measured gap, and were 0.45 eV off for electrons and 0.53 for holes (root mean square), with the largest misses on wide gaps. Their differences between two substrates under one metal beat predicting none, though for electrons only narrowly without the gaps of over 5 eV, but those between two metals on one substrate didn't: they were 0.44 eV off against 0.38, though 70% of those measured at 0.2 eV or more had the right sign. The works were compared with those of 62 pairs, mostly from liquid drops on ceramics or glass and then raised by 28% (the median by which the solid metals' calculated surface energies exceed their liquids' measured surface tensions), and were 0.76 J/m² too high on average, most of all on nitrides, SiC and diamond, and their differences were worse than predicting none (1.04 against 0.54 J/m²). The dipole is unchecked. Where two metals' barriers were calculated to differ by 0.65 eV or more, the measured difference was typically a third of that, so a ranking of metals is the calculation's, and may not hold in real contacts. The 25 electron barriers that were calculated at 0.6 eV or less, with 1.5 eV or more for holes, were 0.5 eV too low on average. About a fifth of the library was added after this comparison: most of its magnets, ordered alloys and semimetals, every crystal of over 24 atoms, and those with Pr, Nd or a noble gas. Eleven electron barriers with those metals, seven of them Cr's, were then 0.77 eV off, or 0.43 without Cr on BN, which was 2.2 eV too low. Three more were stopped unfinished.", "properties": {"electron barrier": {"bar": "missed, with an error in a change of substrate of 0.63 eV, against a bar of 0.40 and 1.31 for predicting no change", "least_change_taken_as_resolved": "0.65 eV"}, "hole barrier": {"bar": "missed, with an error in a change of substrate of 0.80 eV, against a bar of 0.40 and 1.71 for predicting no change", "least_change_taken_as_resolved": "0.8 eV"}}, "failed": {"a barrier's change between two metals on one substrate": "an error of 0.44 eV, against a bar of 0.40 and 0.38 for predicting no change", "work of separation": "an error in a change of 1.04 J/m², against a bar of 0.45 and 0.54 for predicting no change"}}, "known_limit": "Against measurements of liquid metals on crystals with a gap, this method's works of separation did worse than predicting no change. They are those of ideal, clean faces, and can be many times the measured ones, above all on diamond, SiC and nitrides. Our DFT code often warns that a k-mesh, which is shifted off Γ, lacks the crystal's symmetry. For 107 bulk crystals with that warning, the HSE06 gaps were within 0.1 eV of VASP's. Its effect on the slabs is untested.", "warnings": ["HSE06 can miss a magnet's gap by over 1 eV. It makes those of iron(III)'s and chromium(III)'s oxides too wide, and those of manganese(II)'s compounds too narrow.", "Nothing tests how far the two crystals would react in time, or whether this interface could be grown. Other faces, endings or oxygen contents can give very different values."], "caution": "Some of these results are doubtful; see the notes after them.", "substrate": {"formula": "CrGeTe3", "space_group": "R-3", "lattice_lengths_A": [6.875, 6.875, 20.793], "face": "(0001)", "cells_in_the_ending": 1, "outer_planes_before_relaxing": "Te₃, Ge at 0.5 Å, Cr₂ at 1.7 Å, Ge at 2.9 Å", "on_the_relaxed_bare_face": "each element's outermost atom lies at a depth of 0.0 Å for Te, 0.5 Å for Ge and 1.7 Å for Cr", "hse06_gap_eV": 0.55, "r2scan_rvv10_gap_without_spin_orbit_coupling_eV": 0.65, "spin_orbit_coupling_included": true, "bare_ionisation_energy_eV": 5.11, "bare_electron_affinity_eV": 4.56}, "film": {"formula": "PdGe", "space_group": "Pnma", "lattice_lengths_A": [5.766, 3.518, 6.301], "face": "(011)", "cells_in_the_ending": 1, "outer_planes_before_relaxing": "Ge₂, Pd₂ at 0.8 Å, Pd₂ at 1.2 Å, Ge₂ at 2.0 Å", "on_the_relaxed_bare_face": "each element's outermost atom lies at a depth of 0.0 Å for Ge and 1.0 Å for Pd", "note": "The lattice lengths are the unstrained crystal's, and the bare levels the strained film's.", "bare_work_function_eV": 4.71}, "fit": "2 cells of PdGe(011) on 2 of CrGeTe₃(0001), with [01-1] along [2-1-10], in 81.9 Å² and 144 atoms; the film is strained by +3.3% and −4.7% in the plane and +0.5% along its normal", "values": {"electron_barrier_eV": 0.16, "hole_barrier_eV": 0.39, "work_of_separation_J_per_m2": 0.5, "shortest_distance_across_A": 2.81, "interface_dipole_eV": -0.01}, "standard_errors": {}, "definitions": {"electron_barrier_eV": "The substrate's conduction edge less the Fermi level.", "hole_barrier_eV": "The Fermi level less the substrate's valence edge.", "work_of_separation_J_per_m2": "The energy to part the interface into two relaxed slabs, with the film still strained.", "shortest_distance_across_A": "The shortest distance between an atom of the substrate and one of the film.", "interface_dipole_eV": "How far joining raises the film's levels against the substrate's, from where a common vacuum level puts them."}, "search": ["the learned potential PET-MAD, with D3's dispersion, relaxed 32 placings, and has a work of separation of 0.50 J/m² for this one", "CrGeTe₃ ends, before relaxing and in one cell of its face, in Te₃, Ge at 0.5 Å, Cr₂ at 1.7 Å, Ge at 2.9 Å", "PdGe ends, before relaxing and in one cell of its face, in Ge₂, Pd₂ at 0.8 Å, Pd₂ at 1.2 Å, Ge₂ at 2.0 Å", "the potential has no spin, and was given Al in place of Cr", "in the search, magnetic CrGeTe₃ kept its bulk's structure throughout"], "other_endings": [], "bonding": "shortest distance across 2.81 Å (Ge–Te, the film's atom first); contacts within 1.17 times their covalent radii and 0.7 Å of both atoms' shortest: Ge–Te 3.7 per nm² at 2.81–2.98 Å", "magnetism": ["bulk CrGeTe₃ is ferromagnetic, with 3.3 µB on Cr and 3.0 µB for each formula unit, which came lowest from 8 collinear starts in VASP's r²SCAN before it was relaxed, though another nearly ties with it; longer and non-collinear orders weren't tried, and the real crystal's may differ", "in our DFT code's spheres, which differ from VASP's, its magnetic atoms nearest the interface have 3.2 to 3.4 µB on Cr, against 3.2 µB on Cr at the bare face; inside the slab they have 3.2 µB on Cr", "CrGeTe₃'s spin–orbit shifts are for one arbitrary direction of its spins", "with spins started as in the bulk, the joined cell has 49.1 µB, and its parts 48.0"], "moments_of_the_structures_atoms_bohr_magnetons": [-0.09, -0.09, -0.09, 0.03, 3.2, 3.19, 0.03, -0.09, -0.09, -0.09, -0.09, -0.09, -0.09, 0.03, 3.2, 3.2, 0.03, -0.09, -0.09, -0.09, -0.09, -0.09, -0.09, 0.03, 3.2, 3.2, 0.03, -0.09, -0.09, -0.09, -0.09, -0.1, -0.09, 0.03, 3.4, 3.22, 0.04, -0.07, -0.07, -0.07, -0.09, -0.09, -0.09, 0.03, 3.2, 3.19, 0.03, -0.09, -0.09, -0.09, -0.09, -0.09, -0.09, 0.03, 3.2, 3.2, 0.03, -0.09, -0.09, -0.09, -0.09, -0.09, -0.09, 0.03, 3.21, 3.2, 0.03, -0.09, -0.09, -0.09, -0.09, -0.09, -0.1, 0.03, 3.32, 3.2, 0.03, -0.08, -0.07, -0.08, 0.0, -0.0, 0.0, 0.0, 0.0, 0.0, 0.0, 0.0, -0.0, 0.0, 0.0, 0.0, 0.0, 0.0, 0.0, -0.0, 0.0, 0.0, -0.0, 0.0, 0.0, 0.0, -0.0, 0.0, -0.0, 0.0, 0.01, -0.01, 0.0, -0.0, 0.02, 0.0, 0.0, 0.0, 0.0, 0.0, -0.0, -0.0, 0.0, 0.0, 0.0, 0.0, -0.0, 0.0, 0.0, 0.0, 0.0, -0.0, 0.0, -0.0, 0.0, -0.0, -0.0, 0.0, 0.0, 0.0, 0.0, 0.0, 0.0, 0.0, 0.01, 0.0, 0.02, 0.01], "structure": {"cell_A": [[6.875, 0.0, 0.0], [0.0, 11.908, 0.0], [0.0, 0.0, 51.2]], "symbols": "Te Te Te Ge Cr Cr Ge Te Te Te Te Te Te Ge Cr Cr Ge Te Te Te Te Te Te Ge Cr Cr Ge Te Te Te Te Te Te Ge Cr Cr Ge Te Te Te Te Te Te Ge Cr Cr Ge Te Te Te Te Te Te Ge Cr Cr Ge Te Te Te Te Te Te Ge Cr Cr Ge Te Te Te Te Te Te Ge Cr Cr Ge Te Te Te Ge Ge Pd Pd Pd Pd Ge Ge Ge Ge Pd Pd Pd Pd Ge Ge Ge Ge Pd Pd Pd Pd Ge Ge Ge Ge Pd Pd Pd Pd Ge Ge Ge Ge Pd Pd Pd Pd Ge Ge Ge Ge Pd Pd Pd Pd Ge Ge Ge Ge Pd Pd Pd Pd Ge Ge Ge Ge Pd Pd Pd Pd Ge Ge", "substrate_atoms": 80, "positions_from_the_learned_potential_A": [[2.15, 0.2, 6.62], [5.62, 1.76, 6.62], [2.54, 3.99, 6.62], [6.88, 3.97, 7.15], [3.44, 1.98, 8.32], [6.88, 0.0, 8.36], [6.88, 3.97, 9.53], [1.29, 1.78, 10.07], [4.69, 0.22, 10.07], [4.34, 3.95, 10.07], [2.15, 4.17, 13.55], [5.62, 5.73, 13.55], [5.97, 2.0, 13.55], [3.44, 1.98, 14.08], [3.44, 5.95, 15.25], [6.88, 3.97, 15.29], [3.44, 1.98, 16.46], [1.29, 5.75, 17.0], [4.69, 4.19, 17.0], [0.9, 1.96, 17.0], [5.59, 2.19, 20.48], [2.19, 3.75, 20.48], [2.54, 0.02, 20.48], [3.44, 5.95, 21.01], [0.0, 3.97, 22.18], [3.44, 1.98, 22.23], [3.44, 5.95, 23.4], [4.72, 3.77, 23.93], [1.25, 2.21, 23.93], [0.9, 5.93, 23.93], [2.15, 0.2, 27.41], [5.62, 1.76, 27.41], [2.54, 3.99, 27.41], [6.88, 3.97, 27.94], [3.44, 1.98, 29.11], [6.88, 0.0, 29.16], [6.88, 3.97, 30.33], [1.29, 1.78, 30.86], [4.69, 0.22, 30.86], [4.34, 3.95, 30.86], [5.59, 6.16, 6.62], [2.19, 7.72, 6.62], [5.97, 9.94, 6.62], [3.44, 9.92, 7.15], [0.0, 7.94, 8.32], [3.44, 5.95, 8.36], [3.44, 9.92, 9.53], [4.72, 7.74, 10.07], [1.25, 6.18, 10.07], [0.9, 9.9, 10.07], [5.59, 10.12, 13.55], [2.19, 11.69, 13.55], [2.54, 7.96, 13.55], [6.88, 7.94, 14.08], [0.0, 11.91, 15.25], [3.44, 9.92, 15.29], [6.88, 7.94, 16.46], [4.72, 11.71, 17.0], [1.25, 10.15, 17.0], [4.34, 7.92, 17.0], [2.15, 8.14, 20.48], [5.62, 9.7, 20.48], [5.97, 5.97, 20.48], [6.88, 11.91, 21.01], [3.44, 9.92, 22.18], [6.88, 7.94, 22.23], [6.88, 11.91, 23.4], [1.29, 9.72, 23.93], [4.69, 8.16, 23.93], [4.34, 11.89, 23.93], [5.59, 6.16, 27.41], [2.19, 7.72, 27.41], [5.97, 9.94, 27.41], [3.44, 9.92, 27.94], [0.0, 7.94, 29.11], [3.44, 5.95, 29.16], [3.44, 9.92, 30.33], [4.72, 7.74, 30.86], [1.25, 6.18, 30.86], [0.9, 9.9, 30.86], [3.17, 3.41, 44.58], [6.6, 2.49, 44.58], [1.09, 4.41, 43.69], [4.52, 7.45, 43.69], [5.19, 4.34, 43.4], [1.76, 1.58, 43.4], [3.15, 5.57, 42.73], [6.59, 6.3, 42.73], [1.61, 3.31, 41.57], [5.04, 2.6, 41.57], [6.44, 4.5, 40.75], [3.0, 7.36, 40.75], [3.61, 4.44, 40.42], [0.17, 1.48, 40.42], [1.56, 5.56, 39.56], [5.01, 6.32, 39.55], [6.83, 3.32, 38.54], [3.39, 2.58, 38.54], [4.78, 4.46, 37.69], [1.36, 7.42, 37.63], [1.96, 4.41, 37.36], [5.4, 1.49, 37.35], [6.79, 5.57, 36.56], [3.38, 6.31, 36.51], [5.21, 3.33, 35.43], [1.77, 2.6, 35.41], [3.18, 4.54, 34.71], [6.61, 7.31, 34.72], [0.37, 4.41, 34.43], [3.82, 1.52, 34.44], [5.2, 5.47, 33.5], [1.73, 6.31, 33.61], [3.17, 9.37, 44.58], [6.6, 8.45, 44.58], [1.09, 10.37, 43.69], [4.52, 1.5, 43.69], [5.19, 10.29, 43.4], [1.76, 7.53, 43.4], [3.15, 11.52, 42.73], [6.59, 0.34, 42.73], [1.61, 9.27, 41.57], [5.04, 8.56, 41.57], [6.44, 10.46, 40.75], [3.0, 1.4, 40.75], [3.61, 10.4, 40.42], [0.17, 7.43, 40.42], [1.56, 11.51, 39.56], [5.01, 0.36, 39.55], [6.84, 9.28, 38.54], [3.4, 8.54, 38.54], [4.81, 10.4, 37.64], [1.34, 1.44, 37.67], [1.98, 10.35, 37.37], [5.41, 7.48, 37.37], [6.82, 11.5, 36.48], [3.36, 0.33, 36.55], [5.2, 9.24, 35.35], [1.77, 8.6, 35.35], [3.17, 10.53, 34.69], [6.61, 1.39, 34.71], [0.37, 10.41, 34.25], [3.82, 7.41, 34.31], [5.16, 11.54, 33.58], [1.76, 0.47, 33.51]], "relaxed_positions_A": [[2.15, 0.2, 6.62], [5.62, 1.76, 6.62], [2.54, 3.99, 6.62], [6.88, 3.97, 7.15], [3.44, 1.98, 8.32], [6.88, 0.0, 8.36], [6.88, 3.97, 9.53], [1.29, 1.78, 10.07], [4.69, 0.22, 10.07], [4.34, 3.95, 10.07], [2.15, 4.17, 13.55], [5.62, 5.73, 13.55], [5.97, 2.0, 13.55], [3.44, 1.98, 14.08], [3.44, 5.95, 15.25], [6.88, 3.97, 15.29], [3.44, 1.98, 16.46], [1.29, 5.75, 17.0], [4.69, 4.19, 17.0], [0.9, 1.96, 17.0], [5.59, 2.19, 20.48], [2.19, 3.75, 20.48], [2.54, 0.02, 20.48], [3.44, 5.95, 21.01], [0.0, 3.97, 22.18], [3.44, 1.98, 22.23], [3.44, 5.95, 23.4], [4.72, 3.77, 23.93], [1.25, 2.21, 23.93], [0.9, 5.93, 23.93], [2.14, 0.19, 27.38], [5.64, 1.73, 27.42], [2.54, 4.01, 27.42], [6.87, 3.97, 27.94], [3.43, 2.0, 29.08], [6.91, -0.05, 29.15], [6.86, 3.94, 30.35], [1.29, 1.74, 30.87], [4.71, 0.17, 30.81], [4.34, 3.98, 30.9], [5.59, 6.16, 6.62], [2.19, 7.72, 6.62], [5.97, 9.94, 6.62], [3.44, 9.92, 7.15], [0.0, 7.94, 8.32], [3.44, 5.95, 8.36], [3.44, 9.92, 9.53], [4.72, 7.74, 10.07], [1.25, 6.18, 10.07], [0.9, 9.9, 10.07], [5.59, 10.12, 13.55], [2.19, 11.69, 13.55], [2.54, 7.96, 13.55], [6.88, 7.94, 14.08], [0.0, 11.91, 15.25], [3.44, 9.92, 15.29], [6.88, 7.94, 16.46], [4.72, 11.71, 17.0], [1.25, 10.15, 17.0], [4.34, 7.92, 17.0], [2.15, 8.14, 20.48], [5.62, 9.7, 20.48], [5.97, 5.97, 20.48], [6.88, 11.91, 21.01], [3.44, 9.92, 22.18], [6.88, 7.94, 22.23], [6.88, 11.91, 23.4], [1.29, 9.72, 23.93], [4.69, 8.16, 23.93], [4.34, 11.89, 23.93], [5.59, 6.18, 27.41], [2.18, 7.71, 27.41], [5.96, 9.94, 27.4], [3.42, 9.92, 27.93], [-0.03, 7.98, 29.11], [3.47, 5.97, 29.15], [3.4, 9.89, 30.32], [4.7, 7.74, 30.93], [1.26, 6.17, 30.79], [0.89, 9.9, 30.93], [3.2, 3.42, 44.6], [6.64, 2.5, 44.6], [1.12, 4.42, 43.71], [4.56, 7.45, 43.71], [5.23, 4.34, 43.42], [1.79, 1.58, 43.42], [3.19, 5.57, 42.75], [6.63, 6.3, 42.75], [1.64, 3.31, 41.59], [5.08, 2.61, 41.59], [6.47, 4.51, 40.76], [3.04, 7.36, 40.77], [3.64, 4.44, 40.44], [0.21, 1.48, 40.44], [1.6, 5.56, 39.57], [5.04, 6.32, 39.57], [6.82, 3.31, 38.55], [3.38, 2.59, 38.55], [4.79, 4.47, 37.69], [1.36, 7.43, 37.59], [1.96, 4.41, 37.37], [5.4, 1.51, 37.36], [6.79, 5.58, 36.6], [3.38, 6.3, 36.53], [5.2, 3.34, 35.38], [1.77, 2.6, 35.37], [3.16, 4.55, 34.66], [6.59, 7.31, 34.72], [0.39, 4.43, 34.46], [3.84, 1.5, 34.48], [5.22, 5.47, 33.5], [1.71, 6.32, 33.57], [3.2, 9.37, 44.6], [6.64, 8.45, 44.6], [1.12, 10.37, 43.71], [4.56, 1.5, 43.71], [5.23, 10.29, 43.42], [1.79, 7.53, 43.42], [3.19, 11.52, 42.75], [6.63, 0.34, 42.75], [1.64, 9.27, 41.59], [5.08, 8.56, 41.59], [6.47, 10.46, 40.76], [3.04, 1.41, 40.77], [3.64, 10.4, 40.44], [0.21, 7.43, 40.44], [1.6, 11.51, 39.57], [5.04, 0.36, 39.57], [6.83, 9.27, 38.55], [3.38, 8.55, 38.54], [4.81, 10.41, 37.63], [1.35, 1.44, 37.65], [1.97, 10.35, 37.36], [5.4, 7.48, 37.38], [6.81, 11.52, 36.51], [3.36, 0.32, 36.59], [5.21, 9.26, 35.32], [1.76, 8.59, 35.3], [3.16, 10.52, 34.66], [6.6, 1.39, 34.66], [0.39, 10.44, 34.28], [3.83, 7.39, 34.31], [5.16, 11.54, 33.53], [1.78, 0.47, 33.53]], "largest_force_eV_per_A": 0.056}, "notes_on_the_results": {"warnings": ["The comparison with measurements had no search of the whole zone, and took every spin–orbit shift from r²SCAN, so it doesn't test how the edges of CrGeTe₃ are found here."]}, "run_times": ["structure search with the learned potential PET-MAD and D3 (144 atoms): 148 s on 16 vCPUs (AMD EPYC).", "r²SCAN+rVV10 potentials and edges of a bulk crystal in our DFT code (10 atoms): 16 s on 16 vCPUs (AMD EPYC).", "HSE06 band edges of a bulk crystal in our DFT code (10 atoms): 57 s on 16 vCPUs (Intel Xeon).", "r²SCAN+rVV10 relaxation of a slab in our DFT code, 3 runs (64 to 144 atoms): 51 to 1,329 s each on 16 vCPUs (AMD EPYC, Intel Xeon).", "r²SCAN+rVV10 single point of a slab in our DFT code (144 atoms): 633 s on 60 vCPUs (Intel Xeon).", "r²SCAN+rVV10 single point of a slab in our DFT code, 2 runs (64 to 80 atoms): 100 to 151 s each on 16 vCPUs (AMD EPYC, Intel Xeon).", "HSE06 band edges of CrGeTe₃, at listed points and over the zone, in our DFT code (10 atoms): 70 s on 16 vCPUs (AMD EPYC).", "HSE06 band edges of CrGeTe₃ over the zone, without and with spin–orbit coupling, each started from r²SCAN, in our DFT code (10 atoms): 4,321 s on 16 vCPUs (Intel Xeon)."]}